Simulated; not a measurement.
{"formula": "FrH2", "space_group": "C2/m", "property": "Bader charges", "method": {"name": "r²SCAN+rVV10, with Bader's analysis of the density", "program": "our DFT code", "known_error": "In our tests on over 100 crystals, our DFT code's and VASP's mean charges of an element differed by 0.01 e in the median, and by about 0.3 e at most, in perchlorates, where our DFT code's match a calculation with all the electrons."}, "notes": ["Sites are numbered by element in the order of the structure's list, and are given only where an element's atoms differ by 0.05 e or more.", "A Bader charge is not an oxidation state: in a salt it's usually smaller, and in an alloy it also counts how the atoms share the space.", "Our own script averages the atoms' charges, and gives any maximum of the density on a bond between two like atoms of a non-metal or metalloid to those atoms.", "The values leave out spin–orbit coupling.", "The remaining notes are on the crystal's structure and ground state.", "Nearly all the compounds of Fr from which the hull is built are copies of like elements' compounds, so a missing competing phase is likelier than usual.", "The gap in r²SCAN+rVV10 is typically 20 to 30% too narrow, by our tests."], "structure": {"cell": {"a": 8.507, "b": 5.765, "c": 6.403, "beta": 93.86}, "sites": [["Fr", "4i", 0.1695, 0, 0.2556], ["H", "4i", 0.1952, 0, 0.7573], ["H", "4i", 0.4632, 0, 0.9635]], "relaxed_in": "r²SCAN+rVV10", "starting_structure": "a guess, made by putting other elements into another crystal's structure, with its cell estimated from like compounds, by learned potentials and a fit to DFT's volumes"}, "values": {"mean_charges_e": {"Fr": 0.77, "H": -0.39}, "charges_of_unlike_sites_e": {"H1": -0.75, "H2": -0.03}, "mean_basin_volumes_Å3": {"Fr": 45.7, "H": 14.2}}, "ground_state": {"method": "r²SCAN+rVV10", "program": "our DFT code", "energy_above_hull_meV_per_atom": 19, "magnetic_order": "none"}, "notes_on_the_results": {"notes": ["The basins leave out 5% of the cell, where the density is under 0.001 electrons per bohr³."]}, "run_times": {"this_property": ["Our DFT code, r²SCAN+rVV10 single point with Bader charges (6 atoms, 288 k-points): 17 s on 4 vCPUs (Intel Xeon)."]}}